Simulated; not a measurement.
{"material": "P6₃22 SrTa₄O₁₁(10-12) on Fm-3m ScN(100)", "family": "junctions of semiconductors and insulators", "design": {"substrate": "ScN", "film": "SrTa4O11", "fit": 1}, "method": "One abrupt interface between two stoichiometric slabs in vacuum, at 0 K, with the film strained to the substrate. Indices are on the axes of each space group's standard setting. Each crystal was relaxed beforehand in r²SCAN+rVV10 in VASP. The learned potential PET-MAD ranked its faces and endings, and with D3 chose the arrangement, and but for magnetic metals and some other magnets set the film's thinning and inner displacements and each slab's far face, which DFT holds as they are. r²SCAN+rVV10 in our DFT code (PAW, 480 eV, dipole correction) relaxed up to 6 Å on each side of the interface, and the same atoms of each slab alone, for up to three pairs of endings. The values are those of the pair whose joined cell has the lowest energy in that DFT, once their unlike far faces are allowed for. The joined cells have the same atoms, and what one far face costs more than another is taken from single points of the same method, on slabs as wide as one repeat of the ending, which have those far faces, as the potential relaxed them, under the same top. Band edges are those of the unstrained bulk crystals in HSE06, plus any spin–orbit shift, lined up by the atoms' potentials in each slab's middle, and followed to the interface along any field there. The spin–orbit shifts of SrTa₄O₁₁ are from r²SCAN in VASP.", "check_against_measurements": {"summary": "The valence offsets were compared with published measurements on 103 pairs, whatever face was measured, and the conduction offsets on 40, many of them derived from measured gaps. They were 0.91 and 0.93 eV off (root mean square). Half of the valence offsets were within 0.38 eV, but 19 missed by over 1 eV, and the worst by 3.9 eV. Sorted afterwards, those with a face that is said to be made neutral by a partly filled plane, or with a warning of a field, did no better than predicting no change, and those with a gap of over 6 eV were about 1.2 eV off. The work and the dipole are unchecked. About a fifth of the library was added after this comparison: most of its magnets, ordered alloys and semimetals, every crystal of over 24 atoms, and those with Pr, Nd or a noble gas.", "properties": {"valence offset": {"bar": "missed, with a mean error in a change of 0.92 eV, against a bar of 0.35 and 1.76 for predicting no change", "least_change_taken_as_resolved": "0.95 eV"}, "conduction offset": {"bar": "missed, with a mean error in a change of 0.70 eV, against a bar of 0.35 and 1.42 for predicting no change", "least_change_taken_as_resolved": "0.95 eV"}}}, "known_limit": "Our DFT code often warns that a k-mesh, which is shifted off Γ, lacks the crystal's symmetry. For 107 bulk crystals with that warning, the HSE06 gaps were within 0.1 eV of VASP's. Its effect on the slabs is untested.", "warnings": ["Only those faces of SrTa₄O₁₁ that have small cells were tried, so it may have one of lower energy.", "Nothing tests how far the two crystals would react in time, or whether this interface could be grown. Other faces, endings or oxygen contents can give very different values."], "caution": "Some of these results are doubtful; see the notes after them.", "substrate": {"formula": "ScN", "space_group": "Fm-3m", "lattice_lengths_A": [4.503, 4.503, 4.503], "face": "(100)", "cells_in_the_ending": 1, "outer_planes_before_relaxing": "ScN, ScN at 2.3 Å", "on_the_relaxed_bare_face": "each element's outermost atom lies at a depth of 0.0 Å for N and 0.0 Å for Sc", "hse06_gap_eV": 0.92, "r2scan_rvv10_gap_without_spin_orbit_coupling_eV": 0.32, "spin_orbit_coupling_included": false, "bare_ionisation_energy_eV": 4.22, "bare_electron_affinity_eV": 3.29}, "film": {"formula": "SrTa4O11", "space_group": "P6_322", "lattice_lengths_A": [6.243, 6.243, 12.349], "face": "(10-12)", "cells_in_the_ending": 1, "outer_planes_before_relaxing": "Ta₂O₂, O₃ at 0.5 Å, O₃ at 0.6 Å, SrTaO at 1.0 Å", "on_the_relaxed_bare_face": "each element's outermost atom lies at a depth of 0.0 Å for O, 0.8 Å for Ta and 1.0 Å for Sr", "note": "The lattice lengths are the unstrained crystal's, and the bare levels the strained film's.", "hse06_gap_eV": 4.9, "r2scan_rvv10_gap_without_spin_orbit_coupling_eV": 4.09, "spin_orbit_coupling_included": true, "bare_ionisation_energy_eV": 7.69, "bare_electron_affinity_eV": 2.79}, "fit": "1 cell of SrTa₄O₁₁(10-12) on 10 of ScN(100), with [1-210] along [011], in 101.4 Å² and 360 atoms; the film is strained by +2.0% and −3.0% in the plane and +0.4% along its normal", "values": {"valence_offset_eV": -2.66, "conduction_offset_eV": 1.31, "work_of_separation_J_per_m2": 1.21, "shortest_distance_across_A": 2.03, "interface_dipole_eV": 0.81, "alignment": "straddling (type I), with the lower conduction edge in ScN and the higher valence edge in ScN"}, "standard_errors": {}, "definitions": {"valence_offset_eV": "The film's valence edge less the substrate's.", "conduction_offset_eV": "The film's conduction edge less the substrate's.", "work_of_separation_J_per_m2": "The energy to part the interface into two relaxed slabs, with the film still strained.", "shortest_distance_across_A": "The shortest distance between an atom of the substrate and one of the film.", "interface_dipole_eV": "How far joining raises the film's levels against the substrate's, from where a common vacuum level puts them."}, "search": ["the learned potential PET-MAD, with D3's dispersion, relaxed 32 placings of 2 pairs of endings, and has a work of separation of 1.39 J/m² for this one", "ScN ends, before relaxing and in one cell of its face, in ScN, ScN at 2.3 Å", "SrTa₄O₁₁ ends, before relaxing and in one cell of its face, in Ta₂O₂, O₃ at 0.5 Å, O₃ at 0.6 Å, SrTaO at 1.0 Å", "SrTa₄O₁₁ is chiral, and the search may have laid it in either hand"], "other_endings": null, "bonding": "shortest distance across 2.03 Å (Ta–N, the film's atom first); contacts within 1.17 times their covalent radii and 0.7 Å of both atoms' shortest: Ta–N 2.0 per nm² at 2.03–2.08 Å, O–Sc 6.9 per nm² at 2.06–2.73 Å, Sr–Sc 1.0 per nm² at 3.28 Å", "structure": {"cell_A": [[6.369, 0.0, 0.0], [0.0, 15.922, 0.0], [0.0, 0.0, 56.0]], "symbols": "Sc N Sc N Sc N Sc N Sc N Sc N Sc N Sc N Sc N Sc N Sc N Sc N Sc N Sc N Sc N Sc N Sc N Sc N Sc N Sc N Sc N Sc N Sc N Sc N Sc N Sc N Sc N Sc N Sc N Sc N Sc N Sc N Sc N Sc N Sc N Sc N Sc N Sc N Sc N Sc N Sc N Sc N Sc N Sc N Sc N Sc N Sc N Sc N Sc N Sc N Sc N Sc N Sc N Sc N Sc N Sc N Sc N Sc N Sc N Sc N Sc N Sc N Sc N Sc N Sc N Sc N Sc N Sc N Sc N Sc N Sc N Sc N Sc N Sc N Sc N Sc N Sc N Sc N Sc N Sc N Sc N Sc N Sc N Sc N Sc N Sc N Sc N Sc N Sc N Sc N Sc N Sc N Sc N Sc N Sc N Sc N Sc N Sc N Sc N Sc N O O Ta Ta O O O O O O Sr Ta O O Ta Ta O O O O Sr Ta O O O O O O Ta Ta O O O O Ta Ta O O O O O O Sr Ta O O Ta Ta O O O O Sr Ta O O O O O O Ta Ta O O O O Ta Ta O O O O O O Sr Ta O O Ta Ta O O O O Sr Ta O O O O O O Ta Ta O O O O Ta Ta O O O O O O Sr Ta O O Ta Ta O O O O Sr Ta O O O O O O Ta Ta O O O O Ta Ta O O O O O O Sr Ta O O Ta Ta O O O O Sr Ta O O O O O O Ta Ta O O", "substrate_atoms": 200, "positions_from_the_learned_potential_A": [[1.59, 1.59, 7.23], [0.0, 15.92, 7.21], [0.0, 0.0, 9.41], [1.59, 1.59, 9.39], [1.59, 1.59, 11.63], [0.0, 0.0, 11.63], [0.0, 0.0, 13.88], [1.59, 1.59, 13.88], [1.59, 1.59, 16.13], [0.0, 0.0, 16.13], [0.0, 15.92, 18.38], [1.59, 1.59, 18.38], [1.59, 1.59, 20.63], [0.0, 15.92, 20.63], [0.02, 15.92, 22.85], [1.61, 1.59, 22.82], [1.63, 1.62, 25.02], [0.02, 15.91, 25.06], [0.21, 0.09, 27.22], [1.67, 1.61, 27.13], [1.59, 4.78, 7.23], [0.0, 3.18, 7.21], [0.0, 3.18, 9.41], [1.59, 4.78, 9.39], [1.59, 4.78, 11.63], [6.37, 3.18, 11.63], [0.0, 3.18, 13.88], [1.59, 4.78, 13.88], [1.59, 4.78, 16.13], [0.0, 3.18, 16.13], [0.0, 3.18, 18.38], [1.59, 4.78, 18.38], [1.59, 4.78, 20.63], [0.0, 3.18, 20.63], [6.36, 3.19, 22.84], [1.59, 4.79, 22.83], [1.57, 4.77, 25.06], [0.01, 3.17, 25.04], [6.36, 3.19, 27.2], [1.51, 4.75, 27.18], [1.59, 7.96, 7.23], [0.0, 6.37, 7.21], [0.0, 6.37, 9.41], [1.59, 7.96, 9.39], [1.59, 7.96, 11.63], [6.37, 6.37, 11.63], [0.0, 6.37, 13.88], [1.59, 7.96, 13.88], [1.59, 7.96, 16.13], [0.0, 6.37, 16.13], [0.0, 6.37, 18.38], [1.59, 7.96, 18.38], [1.59, 7.96, 20.63], [0.0, 6.37, 20.63], [6.36, 6.37, 22.86], [1.58, 7.97, 22.84], [1.52, 7.96, 25.12], [6.31, 6.4, 25.09], [0.02, 6.3, 27.46], [1.52, 7.94, 27.2], [1.59, 11.14, 7.23], [0.0, 9.55, 7.21], [0.0, 9.55, 9.41], [1.59, 11.14, 9.39], [1.59, 11.15, 11.63], [6.37, 9.55, 11.63], [0.0, 9.55, 13.88], [1.59, 11.15, 13.88], [1.59, 11.15, 16.13], [0.0, 9.55, 16.13], [0.0, 9.55, 18.38], [1.59, 11.15, 18.38], [1.59, 11.15, 20.63], [0.0, 9.55, 20.63], [6.35, 9.57, 22.88], [1.59, 11.14, 22.87], [1.6, 11.14, 25.12], [6.31, 9.55, 25.13], [0.01, 9.61, 27.48], [1.56, 11.2, 27.28], [1.59, 14.33, 7.23], [0.0, 12.74, 7.21], [0.0, 12.74, 9.41], [1.59, 14.33, 9.39], [1.59, 14.33, 11.63], [6.37, 12.74, 11.63], [0.0, 12.74, 13.88], [1.59, 14.33, 13.88], [1.59, 14.33, 16.13], [0.0, 12.74, 16.13], [0.0, 12.74, 18.38], [1.59, 14.33, 18.38], [1.59, 14.33, 20.63], [0.0, 12.74, 20.63], [0.0, 12.72, 22.85], [1.6, 14.32, 22.83], [1.66, 14.32, 25.07], [6.35, 12.75, 25.11], [0.03, 12.8, 27.18], [1.64, 14.31, 27.17], [4.78, 1.59, 7.23], [3.18, 15.92, 7.21], [3.19, 0.0, 9.41], [4.78, 1.59, 9.39], [4.78, 1.59, 11.63], [3.18, 15.92, 11.63], [3.18, 0.0, 13.88], [4.78, 1.59, 13.88], [4.78, 1.59, 16.13], [3.18, 0.0, 16.13], [3.18, 15.92, 18.38], [4.78, 1.59, 18.38], [4.78, 1.59, 20.63], [3.18, 15.92, 20.63], [3.19, 0.0, 22.83], [4.78, 1.59, 22.83], [4.8, 1.58, 25.06], [3.25, 15.9, 25.04], [3.2, 0.07, 27.25], [4.83, 1.59, 27.24], [4.78, 4.78, 7.23], [3.18, 3.18, 7.21], [3.19, 3.18, 9.41], [4.78, 4.78, 9.39], [4.78, 4.78, 11.63], [3.18, 3.18, 11.63], [3.18, 3.18, 13.88], [4.78, 4.78, 13.88], [4.78, 4.78, 16.13], [3.18, 3.18, 16.13], [3.18, 3.18, 18.38], [4.78, 4.78, 18.38], [4.78, 4.78, 20.63], [3.18, 3.18, 20.63], [3.2, 3.19, 22.85], [4.77, 4.78, 22.83], [4.77, 4.79, 25.09], [3.19, 3.19, 25.07], [3.19, 3.16, 27.31], [4.84, 4.71, 27.19], [4.78, 7.96, 7.23], [3.18, 6.37, 7.21], [3.19, 6.37, 9.41], [4.78, 7.96, 9.39], [4.78, 7.96, 11.63], [3.18, 6.37, 11.63], [3.18, 6.37, 13.88], [4.78, 7.96, 13.88], [4.78, 7.96, 16.13], [3.18, 6.37, 16.13], [3.18, 6.37, 18.38], [4.78, 7.96, 18.38], [4.78, 7.96, 20.63], [3.18, 6.37, 20.63], [3.17, 6.37, 22.86], [4.76, 7.97, 22.89], [4.76, 7.95, 25.06], [3.18, 6.37, 25.08], [3.05, 6.28, 27.25], [4.55, 7.84, 27.82], [4.78, 11.14, 7.23], [3.18, 9.55, 7.21], [3.19, 9.55, 9.41], [4.78, 11.14, 9.39], [4.78, 11.15, 11.63], [3.18, 9.55, 11.63], [3.18, 9.55, 13.88], [4.78, 11.15, 13.88], [4.78, 11.15, 16.13], [3.18, 9.55, 16.13], [3.18, 9.55, 18.38], [4.78, 11.15, 18.38], [4.78, 11.15, 20.63], [3.18, 9.55, 20.63], [3.17, 9.55, 22.87], [4.77, 11.14, 22.86], [4.74, 11.15, 25.18], [3.18, 9.55, 25.19], [3.07, 9.51, 27.36], [4.76, 11.2, 27.4], [4.78, 14.33, 7.23], [3.18, 12.74, 7.21], [3.19, 12.74, 9.41], [4.78, 14.33, 9.39], [4.78, 14.33, 11.63], [3.18, 12.74, 11.63], [3.18, 12.74, 13.88], [4.78, 14.33, 13.88], [4.78, 14.33, 16.13], [3.18, 12.74, 16.13], [3.18, 12.74, 18.38], [4.78, 14.33, 18.38], [4.78, 14.33, 20.63], [3.18, 12.74, 20.63], [3.19, 12.72, 22.87], [4.79, 14.32, 22.86], [4.78, 14.34, 25.0], [3.22, 12.75, 25.07], [3.04, 12.69, 27.67], [4.99, 14.49, 27.78], [3.5, 14.8, 48.79], [1.04, 4.96, 48.7], [5.07, 15.52, 48.16], [4.16, 7.76, 48.19], [1.64, 9.99, 48.46], [5.87, 7.16, 48.61], [2.07, 2.12, 48.35], [2.3, 12.68, 48.34], [2.46, 7.17, 48.65], [0.51, 15.04, 48.57], [6.29, 3.14, 47.86], [2.92, 11.02, 47.76], [4.33, 9.62, 48.16], [4.7, 1.37, 47.93], [1.96, 14.38, 47.44], [1.03, 6.3, 47.54], [5.07, 14.96, 46.47], [4.15, 7.12, 46.53], [4.75, 11.92, 47.07], [4.05, 3.68, 46.8], [6.35, 9.94, 46.63], [2.93, 2.05, 46.8], [0.73, 13.49, 46.23], [2.26, 5.53, 46.15], [2.43, 0.1, 46.53], [2.21, 10.89, 46.04], [6.14, 5.19, 46.33], [1.41, 2.88, 45.93], [4.22, 5.27, 45.65], [5.1, 13.13, 45.65], [0.56, 7.7, 45.81], [3.1, 13.57, 45.78], [6.32, 11.82, 44.77], [3.73, 1.92, 44.69], [1.95, 12.29, 44.62], [1.07, 4.31, 44.64], [4.81, 6.52, 44.28], [3.13, 4.52, 44.19], [5.31, 14.34, 44.11], [5.65, 9.44, 44.22], [5.54, 3.93, 44.28], [3.94, 11.96, 44.22], [3.17, 15.64, 43.92], [0.0, 7.63, 43.95], [0.96, 5.94, 43.65], [1.55, 13.71, 43.43], [5.33, 11.03, 43.16], [4.12, 3.07, 43.17], [1.68, 11.03, 43.17], [1.44, 3.06, 43.17], [1.55, 8.34, 42.89], [0.96, 0.19, 42.68], [3.15, 6.49, 42.5], [6.35, 14.44, 42.49], [3.93, 10.16, 42.13], [5.55, 2.22, 42.12], [5.69, 12.63, 42.15], [5.36, 7.62, 42.1], [3.15, 1.61, 42.09], [4.74, 15.39, 41.87], [1.11, 1.85, 41.69], [1.98, 9.81, 41.68], [3.78, 4.26, 41.65], [6.33, 10.19, 41.54], [3.14, 8.41, 40.7], [0.59, 14.34, 40.6], [5.17, 8.79, 40.57], [4.3, 0.83, 40.56], [1.55, 3.21, 40.38], [6.34, 1.07, 40.16], [2.18, 10.98, 40.15], [2.37, 0.46, 40.13], [0.75, 8.44, 40.11], [2.51, 5.97, 40.1], [6.33, 12.11, 39.75], [3.16, 4.16, 39.76], [4.14, 2.49, 39.57], [4.74, 10.26, 39.35], [2.15, 7.57, 39.08], [0.94, 15.53, 39.08], [4.87, 7.57, 39.08], [4.63, 15.53, 39.08], [4.73, 4.88, 38.81], [4.14, 12.66, 38.6], [6.33, 3.03, 38.42], [3.16, 10.98, 38.41], [0.75, 6.7, 38.05], [2.37, 14.69, 38.04], [2.51, 9.18, 38.06], [2.18, 4.17, 38.02], [6.34, 14.08, 38.01], [1.55, 11.94, 37.79], [4.3, 14.32, 37.61], [5.17, 6.35, 37.6], [0.6, 0.8, 37.56], [3.14, 6.74, 37.46], [6.33, 4.95, 36.62], [3.78, 10.89, 36.52], [1.98, 5.34, 36.48], [1.12, 13.3, 36.48], [4.74, 15.67, 36.3], [3.15, 13.53, 36.08], [5.36, 7.52, 36.06], [5.69, 2.51, 36.02], [5.55, 12.92, 36.04], [3.93, 4.98, 36.03], [3.14, 8.66, 35.66], [6.34, 0.71, 35.67], [0.96, 14.95, 35.49], [1.55, 6.8, 35.27], [5.33, 4.12, 35.0], [4.12, 12.08, 35.0], [1.68, 4.12, 35.0], [1.44, 12.08, 35.0], [1.55, 1.43, 34.73], [0.95, 9.23, 34.56], [3.13, 15.45, 34.29], [6.34, 7.55, 34.36], [3.94, 3.22, 33.91], [5.54, 11.2, 33.95], [5.72, 5.72, 34.02], [5.36, 0.71, 33.91], [3.16, 10.63, 33.94], [4.74, 8.48, 33.69], [1.15, 10.84, 33.53], [1.95, 2.87, 33.55], [3.76, 13.27, 33.46], [6.33, 3.3, 33.39], [3.08, 1.6, 32.43], [0.61, 7.47, 32.47], [5.14, 1.91, 32.46], [4.35, 9.92, 32.45], [1.55, 12.3, 32.21], [0.01, 10.1, 32.03], [2.16, 4.22, 32.06], [2.44, 15.06, 31.68], [2.37, 9.57, 31.97], [0.72, 1.62, 31.88], [0.07, 5.29, 31.72], [3.1, 13.16, 31.5], [4.22, 11.56, 31.44], [5.0, 3.42, 31.04], [2.07, 0.81, 30.73], [1.0, 8.58, 30.89], [4.83, 0.74, 31.03], [4.73, 8.74, 30.91], [4.97, 13.9, 30.75], [4.19, 5.96, 31.34], [0.09, 11.9, 30.32], [3.39, 4.27, 30.63], [0.53, 0.11, 29.59], [2.48, 7.86, 30.02], [2.6, 2.61, 29.88], [2.51, 12.88, 29.73], [6.29, 6.85, 29.76], [3.23, 5.47, 29.18], [4.35, 7.26, 29.83], [5.05, 15.34, 29.62], [0.49, 9.69, 29.47], [3.19, 15.9, 29.3]], "relaxed_positions_A": [[1.59, 1.59, 7.23], [0.0, 15.92, 7.21], [0.0, 0.0, 9.41], [1.59, 1.59, 9.39], [1.59, 1.59, 11.63], [0.0, 0.0, 11.63], [0.0, 0.0, 13.88], [1.59, 1.59, 13.88], [1.59, 1.59, 16.13], [0.0, 0.0, 16.13], [0.0, 15.92, 18.38], [1.59, 1.59, 18.38], [1.59, 1.59, 20.63], [0.0, 15.92, 20.63], [0.03, 15.92, 22.87], [1.61, 1.58, 22.85], [1.63, 1.62, 25.06], [0.02, 15.91, 25.1], [0.19, 0.09, 27.26], [1.67, 1.6, 27.19], [1.59, 4.78, 7.23], [0.0, 3.18, 7.21], [0.0, 3.18, 9.41], [1.59, 4.78, 9.39], [1.59, 4.78, 11.63], [6.37, 3.18, 11.63], [0.0, 3.18, 13.88], [1.59, 4.78, 13.88], [1.59, 4.78, 16.13], [0.0, 3.18, 16.13], [0.0, 3.18, 18.38], [1.59, 4.78, 18.38], [1.59, 4.78, 20.63], [0.0, 3.18, 20.63], [6.36, 3.19, 22.86], [1.58, 4.79, 22.86], [1.57, 4.77, 25.1], [0.01, 3.17, 25.08], [6.36, 3.19, 27.26], [1.51, 4.75, 27.24], [1.59, 7.96, 7.23], [0.0, 6.37, 7.21], [0.0, 6.37, 9.41], [1.59, 7.96, 9.39], [1.59, 7.96, 11.63], [6.37, 6.37, 11.63], [0.0, 6.37, 13.88], [1.59, 7.96, 13.88], [1.59, 7.96, 16.13], [0.0, 6.37, 16.13], [0.0, 6.37, 18.38], [1.59, 7.96, 18.38], [1.59, 7.96, 20.63], [0.0, 6.37, 20.63], [6.36, 6.37, 22.88], [1.59, 7.97, 22.86], [1.52, 7.97, 25.17], [6.31, 6.4, 25.14], [0.01, 6.3, 27.47], [1.53, 7.94, 27.26], [1.59, 11.14, 7.23], [0.0, 9.55, 7.21], [0.0, 9.55, 9.41], [1.59, 11.14, 9.39], [1.59, 11.15, 11.63], [6.37, 9.55, 11.63], [0.0, 9.55, 13.88], [1.59, 11.15, 13.88], [1.59, 11.15, 16.13], [0.0, 9.55, 16.13], [0.0, 9.55, 18.38], [1.59, 11.15, 18.38], [1.59, 11.15, 20.63], [0.0, 9.55, 20.63], [6.36, 9.57, 22.9], [1.59, 11.14, 22.91], [1.6, 11.14, 25.16], [6.32, 9.55, 25.17], [0.0, 9.62, 27.54], [1.56, 11.2, 27.35], [1.59, 14.33, 7.23], [0.0, 12.74, 7.21], [0.0, 12.74, 9.41], [1.59, 14.33, 9.39], [1.59, 14.33, 11.63], [6.37, 12.74, 11.63], [0.0, 12.74, 13.88], [1.59, 14.33, 13.88], [1.59, 14.33, 16.13], [0.0, 12.74, 16.13], [0.0, 12.74, 18.38], [1.59, 14.33, 18.38], [1.59, 14.33, 20.63], [0.0, 12.74, 20.63], [0.01, 12.72, 22.87], [1.6, 14.32, 22.85], [1.66, 14.32, 25.11], [6.35, 12.75, 25.16], [0.03, 12.8, 27.24], [1.64, 14.32, 27.22], [4.78, 1.59, 7.23], [3.18, 15.92, 7.21], [3.19, 0.0, 9.41], [4.78, 1.59, 9.39], [4.78, 1.59, 11.63], [3.18, 15.92, 11.63], [3.18, 0.0, 13.88], [4.78, 1.59, 13.88], [4.78, 1.59, 16.13], [3.18, 0.0, 16.13], [3.18, 15.92, 18.38], [4.78, 1.59, 18.38], [4.78, 1.59, 20.63], [3.18, 15.92, 20.63], [3.19, 0.01, 22.85], [4.78, 1.59, 22.85], [4.8, 1.59, 25.1], [3.25, 15.89, 25.09], [3.19, 0.07, 27.32], [4.84, 1.58, 27.28], [4.78, 4.78, 7.23], [3.18, 3.18, 7.21], [3.19, 3.18, 9.41], [4.78, 4.78, 9.39], [4.78, 4.78, 11.63], [3.18, 3.18, 11.63], [3.18, 3.18, 13.88], [4.78, 4.78, 13.88], [4.78, 4.78, 16.13], [3.18, 3.18, 16.13], [3.18, 3.18, 18.38], [4.78, 4.78, 18.38], [4.78, 4.78, 20.63], [3.18, 3.18, 20.63], [3.2, 3.19, 22.87], [4.78, 4.78, 22.85], [4.77, 4.79, 25.13], [3.19, 3.19, 25.1], [3.19, 3.16, 27.36], [4.84, 4.7, 27.25], [4.78, 7.96, 7.23], [3.18, 6.37, 7.21], [3.19, 6.37, 9.41], [4.78, 7.96, 9.39], [4.78, 7.96, 11.63], [3.18, 6.37, 11.63], [3.18, 6.37, 13.88], [4.78, 7.96, 13.88], [4.78, 7.96, 16.13], [3.18, 6.37, 16.13], [3.18, 6.37, 18.38], [4.78, 7.96, 18.38], [4.78, 7.96, 20.63], [3.18, 6.37, 20.63], [3.16, 6.37, 22.88], [4.76, 7.97, 22.92], [4.75, 7.96, 25.08], [3.18, 6.37, 25.13], [3.05, 6.28, 27.31], [4.56, 7.83, 27.91], [4.78, 11.14, 7.23], [3.18, 9.55, 7.21], [3.19, 9.55, 9.41], [4.78, 11.14, 9.39], [4.78, 11.15, 11.63], [3.18, 9.55, 11.63], [3.18, 9.55, 13.88], [4.78, 11.15, 13.88], [4.78, 11.15, 16.13], [3.18, 9.55, 16.13], [3.18, 9.55, 18.38], [4.78, 11.15, 18.38], [4.78, 11.15, 20.63], [3.18, 9.55, 20.63], [3.17, 9.55, 22.88], [4.77, 11.14, 22.88], [4.74, 11.15, 25.22], [3.18, 9.55, 25.24], [3.07, 9.51, 27.44], [4.78, 11.2, 27.44], [4.78, 14.33, 7.23], [3.18, 12.74, 7.21], [3.19, 12.74, 9.41], [4.78, 14.33, 9.39], [4.78, 14.33, 11.63], [3.18, 12.74, 11.63], [3.18, 12.74, 13.88], [4.78, 14.33, 13.88], [4.78, 14.33, 16.13], [3.18, 12.74, 16.13], [3.18, 12.74, 18.38], [4.78, 14.33, 18.38], [4.78, 14.33, 20.63], [3.18, 12.74, 20.63], [3.19, 12.72, 22.89], [4.79, 14.32, 22.89], [4.78, 14.33, 25.03], [3.22, 12.75, 25.12], [3.06, 12.71, 27.69], [5.0, 14.47, 27.87], [3.51, 14.79, 48.86], [1.04, 4.95, 48.77], [5.07, 15.51, 48.23], [4.17, 7.75, 48.26], [1.64, 9.98, 48.53], [5.87, 7.15, 48.68], [2.07, 2.11, 48.42], [2.3, 12.67, 48.41], [2.47, 7.15, 48.72], [0.52, 15.02, 48.65], [6.29, 3.13, 47.93], [2.92, 11.01, 47.83], [4.33, 9.6, 48.23], [4.71, 1.36, 48.0], [1.96, 14.37, 47.52], [1.03, 6.29, 47.62], [5.07, 14.94, 46.54], [4.15, 7.11, 46.6], [4.76, 11.91, 47.14], [4.05, 3.67, 46.87], [6.36, 9.93, 46.7], [2.93, 2.04, 46.87], [0.73, 13.48, 46.3], [2.26, 5.52, 46.23], [2.43, 0.09, 46.6], [2.21, 10.88, 46.11], [6.14, 5.18, 46.4], [1.42, 2.86, 46.0], [4.23, 5.26, 45.73], [5.1, 13.12, 45.72], [0.56, 7.69, 45.88], [3.1, 13.56, 45.86], [6.33, 11.81, 44.84], [3.73, 1.91, 44.76], [1.95, 12.28, 44.69], [1.07, 4.3, 44.71], [4.81, 6.51, 44.36], [3.13, 4.51, 44.26], [5.32, 14.33, 44.18], [5.66, 9.43, 44.29], [5.54, 3.92, 44.35], [3.94, 11.95, 44.29], [3.17, 15.63, 44.0], [0.01, 7.61, 44.02], [0.96, 5.93, 43.72], [1.55, 13.7, 43.5], [5.33, 11.01, 43.24], [4.12, 3.06, 43.24], [1.68, 11.01, 43.24], [1.45, 3.05, 43.24], [1.55, 8.33, 42.97], [0.96, 0.18, 42.75], [3.15, 6.48, 42.58], [6.35, 14.43, 42.57], [3.94, 10.15, 42.21], [5.55, 2.21, 42.19], [5.69, 12.62, 42.22], [5.36, 7.61, 42.18], [3.16, 1.6, 42.16], [4.74, 15.38, 41.94], [1.12, 1.84, 41.76], [1.99, 9.79, 41.75], [3.78, 4.24, 41.72], [6.33, 10.18, 41.61], [3.15, 8.4, 40.78], [0.6, 14.33, 40.67], [5.17, 8.78, 40.64], [4.3, 0.82, 40.63], [1.55, 3.2, 40.45], [6.34, 1.05, 40.23], [2.18, 10.97, 40.22], [2.37, 0.44, 40.2], [0.75, 8.42, 40.18], [2.51, 5.96, 40.17], [6.33, 12.1, 39.82], [3.16, 4.15, 39.83], [4.15, 2.47, 39.64], [4.74, 10.24, 39.42], [2.15, 7.56, 39.15], [0.94, 15.52, 39.16], [4.87, 7.56, 39.16], [4.63, 15.52, 39.16], [4.74, 4.87, 38.88], [4.15, 12.65, 38.67], [6.33, 3.02, 38.49], [3.16, 10.97, 38.48], [0.75, 6.69, 38.12], [2.37, 14.68, 38.11], [2.51, 9.17, 38.14], [2.18, 4.15, 38.09], [6.34, 14.07, 38.08], [1.56, 11.93, 37.86], [4.3, 14.3, 37.68], [5.17, 6.34, 37.67], [0.6, 0.79, 37.64], [3.15, 6.72, 37.53], [6.33, 4.94, 36.69], [3.78, 10.88, 36.59], [1.99, 5.33, 36.55], [1.12, 13.29, 36.55], [4.74, 15.66, 36.37], [3.15, 13.52, 36.15], [5.37, 7.51, 36.14], [5.7, 2.5, 36.09], [5.55, 12.91, 36.12], [3.93, 4.97, 36.1], [3.15, 8.64, 35.74], [6.35, 0.69, 35.75], [0.96, 14.94, 35.56], [1.55, 6.79, 35.34], [5.33, 4.1, 35.07], [4.12, 12.07, 35.07], [1.68, 4.1, 35.07], [1.45, 12.06, 35.07], [1.55, 1.42, 34.8], [0.95, 9.24, 34.66], [3.13, 15.44, 34.33], [6.35, 7.56, 34.42], [3.95, 3.2, 34.0], [5.54, 11.19, 34.01], [5.71, 5.72, 34.11], [5.37, 0.7, 34.0], [3.15, 10.61, 34.04], [4.74, 8.48, 33.78], [1.15, 10.81, 33.58], [1.95, 2.85, 33.6], [3.76, 13.25, 33.55], [6.34, 3.31, 33.48], [3.12, 1.58, 32.49], [0.63, 7.47, 32.57], [5.15, 1.91, 32.54], [4.33, 9.92, 32.53], [1.54, 12.3, 32.29], [-0.0, 10.09, 32.09], [2.17, 4.23, 32.14], [2.43, 15.06, 31.75], [2.34, 9.57, 32.09], [0.78, 1.67, 32.01], [0.07, 5.29, 31.81], [3.09, 13.17, 31.55], [4.19, 11.54, 31.51], [4.99, 3.41, 31.14], [2.05, 0.81, 30.77], [0.95, 8.56, 30.93], [4.94, 0.7, 31.16], [4.73, 8.74, 31.0], [4.96, 13.89, 30.85], [4.19, 5.96, 31.41], [0.06, 11.89, 30.39], [3.39, 4.28, 30.71], [0.57, 0.13, 29.67], [2.49, 7.91, 30.08], [2.58, 2.61, 29.97], [2.51, 12.89, 29.8], [6.31, 6.92, 29.92], [3.22, 5.47, 29.25], [4.33, 7.26, 29.9], [5.07, 15.33, 29.71], [0.47, 9.7, 29.54], [3.27, 15.96, 29.4]], "largest_force_eV_per_A": 0.073}, "notes_on_the_results": {"warnings": ["The joined cell has rearranged, moving an atom of O in SrTa₄O₁₁ by 1.8 Å, and another search could end elsewhere.", "Alone, the slab of SrTa₄O₁₁ has rearranged, moving an atom of O by 2.1 Å, much as in the joined cell. Its bare levels are that slab's, and the work is measured against it.", "The comparison with measurements ranked the pairs of endings by their works of separation less the learned potential's costs of cutting their faces, and wasn't repeated with this ranking."], "why_null": "Values of other_endings that aren't known to be sound are left out."}, "run_times": ["structure search with the learned potential PET-MAD and D3 (360 atoms): 1,333 s on 16 vCPUs (AMD EPYC).", "r²SCAN+rVV10 potentials and edges of a bulk crystal in our DFT code, 2 runs (2 to 32 atoms): 3 to 9 s each on 16 vCPUs (AMD EPYC).", "HSE06 band edges of a bulk crystal in our DFT code (2 atoms): 4 s on 16 vCPUs (AMD EPYC).", "HSE06 band edges of a bulk crystal in our DFT code (32 atoms): 24 s on 60 vCPUs (AMD EPYC).", "r²SCAN+rVV10 relaxation of a slab in our DFT code, 3 runs (360 atoms): 2,436 to 4,313 s each on 60 vCPUs (AMD EPYC, Intel Xeon).", "r²SCAN+rVV10 single point of a slab in our DFT code, 2 runs (360 atoms): 357 to 843 s each on 60 vCPUs (AMD EPYC, Intel Xeon).", "r²SCAN+rVV10 relaxation of a slab in our DFT code, 3 runs (160 to 200 atoms): 329 to 1,225 s each on 16 vCPUs (AMD EPYC, Intel Xeon).", "r²SCAN+rVV10 single point of a slab in our DFT code, 3 runs (160 to 200 atoms): 96 to 129 s each on 16 vCPUs (AMD EPYC).", "r²SCAN+rVV10 single points of two or three slabs that differ in their far faces, for the ranking, in our DFT code (160 atoms): 216 s on 16 vCPUs (Intel Xeon).", "HSE06 band edges of ScN, at listed points and over the zone, in our DFT code (2 atoms): 10 s on 16 vCPUs (AMD EPYC).", "HSE06 band edges of SrTa₄O₁₁, at listed points and over the zone, in our DFT code (32 atoms): 130 s on 16 vCPUs (Intel Xeon)."]}